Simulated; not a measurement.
{"reaction": "WO2(C2H5)Cl + Zn(C2H5)2 → WO2(C2H5)2 + Zn(C2H5)Cl", "what": "Exchange of ligands in the gas: Cl on W changes places with C2H5 on the Zn of Zn(C2H5)2.", "about": "One reaction of two uncharged molecules in the gas. The first is a precursor for atomic layer or chemical vapour deposition, a fragment of one or the product of its earlier exchanges, and the other a co-reactant, etchant, by-product or radical that it may meet. Such reactions run where doses overlap, and are only analogues of those on a surface. The reaction was listed by rule, so the same pair may react faster in another way, and its molecules may never have been made. Each is taken as a monomer, though some, such as BH3 and many of Al's, dimerise. Formulas show which atoms are joined, and no multiple bonds.", "method": {"program": "PySCF 2.15.1, in Gaussian basis sets with density fitting. Elements beyond Kr have scalar-relativistic core potentials, and lighter ones no relativity.", "search": "The learned potential OrbMol-v2 searched each molecule's shapes, conformers and spins. It sought the path from random guesses with the bonds half made, and by drawing the free molecules together, and followed each saddle down on both sides. Isomers of one complex are taken to interconvert freely.", "structures": "The lowest few forms of each molecule and the lowest path's saddles were relaxed in ωB97X-D3(BJ), in def2-TZVP with def2-SVP on C and H. So were that path's intermediates, and the reactants' complex and the deepest one where the potential binds them by over 34 kJ/mol, in one whole spin. That functional also gave the harmonic vibrations (by finite differences), the dipoles, the Mayer bond orders and the Hirshfeld charges, whose free atoms are spherical, spin-restricted Hartree–Fock ones.", "energies": "Single points on those structures in def2-TZVPD, with no counterpoise correction. ωB97M-V is the main method, and each molecule has the spin that is lowest in it. Open shells are unrestricted, and so is a singlet saddle, pair's complex or molecule with a partly filled d shell, where ωB97X-D3(BJ) finds that lower. Those states were tested for stability only in that functional, from which the others start. The d⁰ molecules of Cr, Ru and Os were tested too, unless a doubt says otherwise, but are taken as open shells only where all four functionals prefer that by 8 kJ/mol or more, since exact exchange favours it. Other singlet molecules are restricted and untested. r²SCAN has no exact exchange, and usually puts barriers too low. Spin–orbit coupling is left out, but for the levels of free O, OH and halogen atoms, which are from separate first-order PBE0 runs in our DFT code.", "CCSD(T)": "On restricted Hartree–Fock orbitals with a frozen core, in def2-TZVPP, plus MP2's change on going to def2-QZVPP. It isn't extrapolated to a complete basis. Transition metals' outer s and p shells, and the d shells of Ga to Br and In to I, are correlated in these valence bases with no counterpoise correction, which overbinds their saddles and complexes (by up to 26 kJ/mol, or 39%, in a few tests in MP2).", "thermal_terms": "Ideal gases at 1 bar, of rigid rotors with unscaled harmonic vibrations, each in one conformer. The entropy of modes under about 100 cm⁻¹ is damped by Grimme's formula. All the methods share these terms."}, "known_errors": ["Against measurements on small molecules, ωB97M-V missed three of our five marks. Its reaction enthalpies are off by 7 kJ/mol on average (8%) in 27 cases with no transition metal, which passed, and by 20 (24%) in 14 with one, which missed. Its 16 rates of abstraction are off threefold on average, which passed. Its 12 other rates are off twentyfold, and their changes between like cases by 106%, which missed. The worst are its only two of transition metals: Ti(NMe2)4 with NH3 is ten million times too slow, for no known reason, and Fe(CO)4 with H2, which changes spin, 20,000 times too fast. Its 20 activation energies are off by 7 kJ/mol (42%), which missed. In that order CCSD(T), which lacks that Ti case, is off by 6%, 16%, elevenfold, eightfold and 21%. Four more cases have no calculated rate. Nearly all the rates are of silanes and germanes, and none is of Mo, W, Ru, Rh or Ir, nor of an exchange between centres, a silylation, an addition to an oxo or a transfer of O.", "In 47 random cases with a rate, most of them small, a separate search from other random starts gave one over ten times higher in 1 (2%), by 300,000 times, and over ten times lower in 2.", "DFT refines only the potential's lowest saddle for a stage, unless that fails. "], "molecules": {"WO2(C2H5)Cl": {"spin": "singlet", "reacting_bonds": ["W–Cl 2.27 Å, order 1.07"], "charges_e": ["W +0.78"], "dipole_D": 3.32, "symmetry_number": 1}, "Zn(C2H5)2": {"spin": "singlet", "reacting_bonds": ["Zn–C 1.96 Å, order 0.97"], "charges_e": ["Zn +0.48"], "dipole_D": 0.13, "symmetry_number": 2}, "WO2(C2H5)2": {"spin": "singlet", "reacting_bonds": ["W–C 2.11 Å, order 1.00"], "charges_e": ["W +0.77"], "dipole_D": 4.48, "symmetry_number": 2}, "Zn(C2H5)Cl": {"spin": "singlet", "reacting_bonds": ["Zn–Cl 2.11 Å, order 1.02"], "charges_e": ["Zn +0.50"], "dipole_D": 2.61, "symmetry_number": 1}}, "reaction_enthalpy_at_298_K_kJ_mol": {"ωB97M-V": -28.7, "PW6B95-D3(BJ)": -27.8, "PBE0-D3(BJ)": -28.0, "r²SCAN-D4": -23.8, "CCSD(T)": -23.4, "range": "5.3 kJ/mol, 20% of their mean size", "signs": "agree"}, "of_which_zero_point_kJ_mol": 0.3, "reaction_entropy_at_298_K_J_mol_K": -11.8, "ωB97M-V_reaction_free_energy_at_1_bar_kJ_mol": {"100 °C": -24.4, "200 °C": -23.3, "300 °C": -22.3, "400 °C": -21.2}, "paths": [{"whole_spin": "singlet", "tries": 296, "path": "The lowest found, which DFT didn't confirm whole, so it has no rate. A lower one may exist.", "stages": [{"saddle_between": "an intermediate that of the reacting bonds has only the old W–Cl and the new W–C and the products' complex, by descents in DFT", "imaginary_mode_cm-1": "29i", "enthalpy_over_the_free_reactants_at_298_K_kJ_mol": {"ωB97M-V": -52.0, "PW6B95-D3(BJ)": -49.7, "PBE0-D3(BJ)": -46.6, "r²SCAN-D4": -44.9, "range": "7.1 kJ/mol, 15% of their mean size", "signs": "agree"}, "of_which_zero_point_kJ_mol": 6.1, "entropy_at_298_K_J_mol_K": -208.8, "parting": ["W–Cl 2.40 Å, order 0.90", "Zn–C 2.84 Å, order 0.08"], "forming": ["W–C 2.19 Å, order 0.94", "Zn–Cl 4.19 Å, order 0.00"], "other_bonds_between_the_two": ["O–Zn 1.84 Å, order 0.70"], "charge_on_the_first_reactants_atoms_e": -0.33, "structure_Å": "W 0.00 0.00 0.00; C -1.02 -1.19 -1.46; H -0.42 -2.07 -1.73; H -1.97 -1.56 -1.05; C -1.24 -0.27 -2.67; H -0.29 0.08 -3.10; H -1.84 0.61 -2.42; H -1.78 -0.81 -3.47; Cl -0.22 -2.15 1.05; O -1.17 1.36 0.16; O 1.41 0.37 -0.85; Zn -1.67 1.68 1.91; C -2.37 2.10 3.66; H -1.58 2.66 4.19; H -2.47 1.15 4.20; C -3.69 2.88 3.67; H -4.03 3.08 4.70; H -4.50 2.32 3.17; H -3.60 3.85 3.16; C 0.80 0.28 2.02; H 0.09 0.01 2.83; H 1.60 -0.46 2.12; C 1.37 1.69 2.19; H 0.61 2.50 2.17; H 1.90 1.80 3.16; H 2.08 1.93 1.39"}], "lowest_complexes_found": [{"what": "the products' complex", "enthalpy_over_the_free_reactants_at_298_K_kJ_mol": {"ωB97M-V": -111.1, "PW6B95-D3(BJ)": -110.5, "PBE0-D3(BJ)": -107.3, "r²SCAN-D4": -107.3, "range": "3.8 kJ/mol, 3% of their mean size", "signs": "agree"}, "entropy_at_298_K_J_mol_K": -193.8, "parting": ["W–Cl 2.67 Å, order 0.41", "Zn–C 4.11 Å, order 0.00"], "forming": ["W–C 2.12 Å, order 1.03", "Zn–Cl 2.34 Å, order 0.56"], "other_bonds_between_the_two": ["O–Zn 1.97 Å, order 0.49"], "charge_on_the_first_reactants_atoms_e": -0.24}]}], "doubts": ["Some of these results are doubtful; see the notes after them."], "notes_on_the_results": {"doubts": ["In DFT the singlet path stops at an intermediate, and the rest of the way wasn't followed, so a higher saddle may have been missed."]}, "run_times": ["search over shapes, conformers and spins, with the learned potential OrbMol-v2, 4 runs (9 to 17 atoms): 19 to 60 s each on 4 vCPUs (AMD EPYC).", "ωB97X-D3(BJ) relaxations and vibrations, and single points in four functionals, in PySCF, 3 runs (11 to 17 atoms): 303 to 1,258 s each on 8 vCPUs (AMD EPYC, Intel Xeon).", "ωB97X-D3(BJ) relaxations and vibrations, and single points in four functionals, in PySCF (9 atoms): 205 s on 4 vCPUs (AMD EPYC).", "search for a reaction's path, with the learned potential OrbMol-v2, 2 runs (26 atoms): 1,651 to 2,162 s each on 16 vCPUs (AMD EPYC).", "ωB97X-D3(BJ) saddle search and vibrations, and single points in four functionals, in PySCF (26 atoms): 16,450 s on 16 vCPUs (AMD EPYC).", "ωB97X-D3(BJ) relaxation of a complex, its vibrations, and single points in four functionals, in PySCF, 2 runs (26 atoms): 3,873 to 6,451 s each on 16 vCPUs (AMD EPYC, Intel Xeon).", "CCSD(T) in a triple-zeta basis, and MP2 in that and a quadruple-zeta one, in PySCF, 2 runs (11 to 15 atoms): 927 to 1,568 s each on 16 vCPUs (AMD EPYC).", "CCSD(T) in a triple-zeta basis, and MP2 in that and a quadruple-zeta one, in PySCF (17 atoms): 1,672 s on 32 vCPUs (AMD EPYC).", "CCSD(T) in a triple-zeta basis, and MP2 in that and a quadruple-zeta one, in PySCF (9 atoms): 350 s on 8 vCPUs (AMD EPYC)."]}